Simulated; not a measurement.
{"film": "amorphous In–Ga oxide (In:Ga = 2:1)", "defect": "one H in an oxygen vacancy", "series": "Single H atoms in oxygen vacancies in amorphous In–Ga oxide (In:Ga = 2:1), from site to site", "method": "Plane-wave PAW DFT in our DFT code, at the one k-point (¼, ¼, ¼) and at the film's own fixed lattice. r²SCAN found the structures, with the middle of a smooth cutoff at 330 eV in the searches and then at 540 eV. HSE06, DD-PBE0 and HISS are single points at those structures, at 510 eV. DD-PBE0 has 1/ε∞ = 0.259 of exact exchange, by the film's calculated ε∞, and HISS is a double range-separated hybrid. An even number of electrons was relaxed without spin, and then tested for a lower magnetic state in r²SCAN, but in the hybrids only at saddles with a narrow gap. \"HSE06, relaxed\" is no single point, but has each structure converged again in HSE06. At each charge DFT relaxed starting structures about the site, and for a full shell that stayed there a learned potential proposed more. The lowest form at the site was taken, which needn't be the lowest in the cell. Where hops were searched, it then settled, step by step, into any lower minimum that it reaches with its electrons kept, either over less than 0.2 eV or, if that minimum is no hop away, by a way no higher than its lowest hop. Values are for the settled form unless they say otherwise. Only forms with the H on metal were searched, and a hydroxyl beside trapped electrons may lie lower. Further electrons count as the defect's if a metal within 4.2 Å of the H has a good share of them, so their trap may be a new bond beside it. Some starts at −1 moved metals or an O by 1 to 3 Å to make room for one, and how fast such a form arises is unknown. The learned potential followed up only the first round of those starts, and only where that gave a new or lower form. A hop moves an O or H by over 1.5 Å to another site, or changes what an H is bonded to. It keeps any trapped electrons at every minimum and saddle on its way, and in r²SCAN has a barrier back of at least 0.15 eV. Its barrier is r²SCAN's highest saddle over the start, with no zero-point energy or correction for images. Where it has several, those within 0.1 eV of that one were tested too, and some lower ones, as where its prefactor is large. Its rate adds the waiting time over any of them that lengthens the wait by a quarter or more in some method. An untested one may still be the slowest. A rate is along that one way, and counts no time in any minimum but the start. A hop's end may fall further. A single hop may be undone, so these aren't the activation energies of diffusion. Climbing-image nudged elastic bands (NEBs) ran towards the likeliest neighbouring minima. A saddle was sought at each hump, and any that converged was relaxed down both sides, until saddles, or NEBs with no hump, joined the two ends, or a few rounds had run. The lowest hops found are given, with each sort of end in turn. Rates are from harmonic transition-state theory with quantum modes and no thermal expansion, times Skodje and Truhlar's tunnelling factor for a parabolic barrier. A prefactor is one saddle's rate divided by exp(−barrier/kT), so it includes the zero-point energy, which the barrier leaves out. Every method's rate has r²SCAN's prefactor, in which any other mode within 15 cm⁻¹ of zero counts as 15. The modes are the whole cell's, at the lower cutoff. Structures and charges are r²SCAN's. In, Ga and Zn count as bonded to O within 2.65, 2.35 and 2.5 Å, and to H within 2.45, 2.2 and 2.25. A bond to O is broken or made if it passes that by 0.15 Å on both sides. Coordinates are in Å from the O, the vacant site, the H or the middle of two H.", "film's_making": "The film is modelled by 8 cubic, periodic and stoichiometric cells of 180 atoms, with no surface and no hydrogen of their own. A learned potential cooled each from a melt, at 10 K/ps from 1,900 to 700 K, at no pressure. r²SCAN relaxed the cells to zero pressure, though a cube keeps a shear stress of about 1 GPa, and aged them: it put a vacancy (neutral, and +2) or a proton at each O, or a hydride beside each metal atom, relaxed, undid that and relaxed again, and kept any form that was over 0.04 eV lower with no O–O or metal–metal bond. A wider search can still find lower ones. A sputtered or ALD film isn't made so, and its structure may differ.", "known_errors": "At 34 sites r²SCAN's search was repeated with twice the effort and another seed. Of their 50 lowest barriers, 37 stayed within 0.05 eV. The rest moved by a median of 24%, and three several-fold, mostly as the defect began in another form. At the full cutoff and with opposite finite differences, 12 hops' r²SCAN prefactors moved by 0.08 of a decade (root mean square; 20%), but the harmonic approximation itself wasn't tested. Converged again in cells eight times as large, in r²SCAN at the lower cutoff, 61 barriers moved by 0.10 eV (root mean square; 12% of their mean), and most where the defect rearranges the film widely. Nine more had saddles whose filled level lay over r²SCAN's conduction edge or within 0.3 eV of it, and at least four of those ionised. Even with their electrons kept at the defect, the nine fell by 25% on average (17% in HSE06 at those structures), and two by over 75%. At the same structures, 31 r²SCAN barriers differed in VASP by 0.05 eV (root mean square; 6%). Against the RPA at the same structures, 36 barriers of defects with H were on average 12% lower in r²SCAN, and 7 to 8% in HSE06 and DD-PBE0, while HISS's scattered by 12%. For 24 of bare vacancies, the root mean square difference was 5% in HSE06 and DD-PBE0, 10% in r²SCAN and 14% in HISS.", "lab_check": "We found no measured barrier or rate that is known to be this defect's, so these values are unchecked. Models of films' anneals and transistors' drift that were built on like calculations have missed their tests against measurements.", "cell": {"atoms": "In48 Ga24 O108", "side_Å": 13.11, "film's_density_g/cm³": 6.44}, "site": "cell 8, site 99 (In2Ga2), an O that was chosen at random, apart from its cell's others", "charges": [{"charge": "+1", "start": {"vacant_O_site_in_the_perfect_film": {"its_metals_(and_how_many_O_each_has)": "Ga at 1.85 Å (4 O), In at 2.17 Å (6 O), In at 2.18 Å (6 O), Ga at 2.23 Å (5 O)", "Bader_charge_e": -1.32, "electron's_potential_energy_over_the_mean_at_O_eV": -0.34}, "hydrogen_is": "H on metal", "hydrogen": [{"nearest_O_Å": 2.396, "its_metals": "Ga at 1.57 Å (3 O), In at 2.19 Å (5 O), In at 2.32 Å (5 O)", "Bader_charge_e": -0.45}]}, "search": "53 relaxations at neighbouring places, 38 NEBs and 42 saddles", "ionising": "It can give electrons to the conduction band, as it becomes a hydroxyl. In r²SCAN the lowest such way found has its top 1.74 eV over the start. That is only an upper bound, and has no rate, since the band lies well over its true edge at this k-point.", "hops": [{"hop": "from H on metal to a hydroxyl", "saddles_on_the_way": 1, "H_moves_Å": [2.07], "film's_change": {"furthest_move": "O by 1.60 Å", "move_over_0.5_Å": "3 O, 1 Ga and 1 In", "bonds_broken": "3 In–O and 1 Ga–O", "bonds_made": "3 In–O and 2 Ga–O"}, "saddle": {"its_unstable_mode_moves_most": "H", "hydrogen": [{"nearest_O_Å": 1.326, "next_O_Å": 2.41, "between_those_O_Å": 2.8, "nearest_O's_metals": "Ga at 1.90 Å (4 O), Ga at 1.92 Å (5 O), In at 2.20 Å (6 O)", "its_metals": "Ga at 1.71 Å (3 O)", "Bader_charge_e": 0.09}], "atoms_within_3.5_Å_of_the_moving_H_xyz": "H 0.00 0.00 0.00; O 1.02 0.65 -0.55; Ga -0.33 -1.31 1.05; Ga -0.02 1.06 -2.12; O 1.34 -1.97 0.40; Ga 1.14 2.14 0.61; O -1.12 2.13 -0.94; O -0.27 2.00 1.80; In -2.10 1.53 0.80; O -1.12 -0.46 -2.50; In 2.38 -0.86 -1.39; O -0.21 -0.76 2.91; In -2.43 -1.49 -1.03; O -3.30 0.14 -0.05; O -1.44 -2.67 1.59; O 2.54 1.54 1.77; O 1.48 0.22 -3.13", "imaginary_wavenumber_cm⁻¹": 1203}, "end": {"hydrogen_is": "a hydroxyl", "hydrogen": [{"nearest_O_Å": 0.996, "next_O_Å": 1.58, "between_those_O_Å": 2.58, "nearest_O's_metals": "Ga at 1.92 Å (3 O), In at 2.24 Å (6 O)", "Bader_charge_e": 0.62}], "trapped_electrons": {"of_the_highest_filled_level": "Ga with 3 O has 12% (and gains 0.69 e), In with 4 O has 8% (and gains 0.50 e)", "closest_of_those_metals": "Ga–In at 2.66 Å, against 3.23 in the perfect film"}}, "end_over_the_start_eV": {"r²SCAN": -0.44, "HSE06": -0.63, "DD-PBE0": -0.63, "HISS": -0.61, "HSE06, relaxed": -0.64}, "barrier_eV": {"r²SCAN": 1.08, "HSE06": 1.17, "DD-PBE0": 1.19, "HISS": 1.43, "HSE06, relaxed": 1.17}, "barrier's_range_across_methods": {"eV": 0.35, "percent_of_their_mean": 29}, "zero-point_change_eV": -0.09, "rates": {"100 °C": {"prefactor_THz": 1000.0, "log10_of_the_rate_per_second": {"r²SCAN": 0.4, "HSE06": -0.7, "DD-PBE0": -1.1, "HISS": -4.4, "HSE06, relaxed": -0.8}, "range_in_decades": 4.8, "H's_rate_over_D's": 3.6}, "250 °C": {"prefactor_THz": 330.0, "log10_of_the_rate_per_second": {"r²SCAN": 4.1, "HSE06": 3.3, "DD-PBE0": 3.0, "HISS": 0.7, "HSE06, relaxed": 3.3}, "range_in_decades": 3.4, "H's_rate_over_D's": 2.2}, "400 °C": {"prefactor_THz": 210.0, "log10_of_the_rate_per_second": {"r²SCAN": 6.2, "HSE06": 5.6, "DD-PBE0": 5.4, "HISS": 3.6, "HSE06, relaxed": 5.6}, "range_in_decades": 2.7, "H's_rate_over_D's": 1.8}}}, {"hop": "from H on metal to a hydroxyl", "saddles_on_the_way": 1, "H_moves_Å": [2.97], "film's_change": {"furthest_move": "O by 1.01 Å", "move_over_0.5_Å": "1 O", "bonds_broken": "1 In–O and 1 Ga–O", "bonds_made": "2 In–O"}, "saddle": {"its_unstable_mode_moves_most": "H", "hydrogen": [{"nearest_O_Å": 1.272, "next_O_Å": 2.74, "between_those_O_Å": 3.74, "nearest_O's_metals": "In at 2.10 Å (5 O), In at 2.24 Å (5 O), In at 2.30 Å (6 O)", "Bader_charge_e": 0.07}], "atoms_within_3.5_Å_of_the_moving_H_xyz": "H 0.00 0.00 0.00; O -1.10 0.52 -0.38; Ga 1.58 -0.83 0.57; In -0.38 -1.18 -1.66; In -0.05 2.13 0.45; O 0.68 -2.35 1.23; O -0.58 1.52 2.51; O 0.88 2.58 -1.32; O 1.81 -0.30 2.44; O 0.96 -0.04 -2.91; O -1.69 -2.54 -0.51; O 1.80 2.46 1.42; O 0.93 -2.86 -1.67; In -2.82 0.80 -1.88; Ga 2.04 1.47 -2.42", "imaginary_wavenumber_cm⁻¹": 1324}, "end": {"hydrogen_is": "a hydroxyl", "hydrogen": [{"nearest_O_Å": 0.967, "next_O_Å": 2.36, "between_those_O_Å": 2.55, "nearest_O's_metals": "In at 2.14 Å (5 O), In at 2.30 Å (6 O), In at 2.37 Å (7 O)", "Bader_charge_e": 0.55}], "trapped_electrons": {"of_the_highest_filled_level": "Ga with 3 O has 17% (and gains 0.62 e), In with 4 O has 15% (and gains 0.56 e)", "closest_of_those_metals": "Ga–In at 2.65 Å, against 3.23 in the perfect film"}}, "end_over_the_start_eV": {"r²SCAN": 0.03, "HSE06": -0.06, "DD-PBE0": -0.05, "HISS": 0.06, "HSE06, relaxed": -0.08}, "barrier_eV": {"r²SCAN": 1.24, "HSE06": 1.26, "DD-PBE0": 1.29, "HISS": 1.49, "HSE06, relaxed": 1.26}, "barrier's_range_across_methods": {"eV": 0.24, "percent_of_their_mean": 19}, "zero-point_change_eV": -0.1, "rates": {"100 °C": {"prefactor_THz": 960.0, "log10_of_the_rate_per_second": {"r²SCAN": -1.8, "HSE06": -2.1, "DD-PBE0": -2.4, "HISS": -5.1, "HSE06, relaxed": -2.0}, "range_in_decades": 3.3, "H's_rate_over_D's": 5.1}, "250 °C": {"prefactor_THz": 230.0, "log10_of_the_rate_per_second": {"r²SCAN": 2.4, "HSE06": 2.2, "DD-PBE0": 2.0, "HISS": 0.1, "HSE06, relaxed": 2.3}, "range_in_decades": 2.4, "H's_rate_over_D's": 2.5}, "400 °C": {"prefactor_THz": 140.0, "log10_of_the_rate_per_second": {"r²SCAN": 4.9, "HSE06": 4.7, "DD-PBE0": 4.5, "HISS": 3.0, "HSE06, relaxed": 4.7}, "range_in_decades": 1.8, "H's_rate_over_D's": 2.0}}}, {"hop": "H moves among the metals", "saddles_on_the_way": 3, "H_moves_Å": [3.09], "film's_change": {"furthest_move": "O by 1.30 Å", "move_over_0.5_Å": "6 O, 2 In and 1 Ga", "bonds_broken": "4 In–O and 2 Ga–O", "bonds_made": "6 In–O and 1 Ga–O"}, "saddle": {"its_unstable_mode_moves_most": "H", "hydrogen": [{"nearest_O_Å": 2.27, "its_metals": "Ga at 1.56 Å (4 O)", "Bader_charge_e": -0.4}], "atoms_within_3.5_Å_of_the_moving_H_xyz": "H 0.00 0.00 0.00; Ga -0.37 -1.51 0.13; O 0.66 0.92 -1.97; Ga 0.51 2.17 -0.63; O -0.86 2.07 0.67; O -0.93 -0.88 1.99; O 0.82 -1.95 -1.24; O 1.97 1.74 0.55; Ga -1.15 1.03 2.25; In 1.24 -0.95 2.42; O -2.01 -2.32 -0.03; In -2.69 1.66 -0.35; O 0.66 0.97 3.00; O 0.87 -2.87 1.24; In 1.81 -0.70 -2.71; Ga 3.38 0.56 0.18; O -1.66 2.20 -2.08", "imaginary_wavenumber_cm⁻¹": 396}, "end": {"hydrogen_is": "H on metal", "hydrogen": [{"nearest_O_Å": 2.45, "its_metals": "Ga at 1.78 Å (4 O), In at 1.88 Å (5 O)", "Bader_charge_e": -0.45}]}, "end_over_the_start_eV": {"r²SCAN": 1.01, "HSE06": 0.82, "DD-PBE0": 0.81, "HISS": 0.66, "HSE06, relaxed": 0.74}, "barrier_eV": {"r²SCAN": 1.59, "HSE06": 1.52, "DD-PBE0": 1.52, "HISS": 1.52, "HSE06, relaxed": 1.52}, "barrier's_range_across_methods": {"eV": 0.07, "percent_of_their_mean": 5}, "zero-point_change_eV": 0.02, "rates": {"100 °C": {"prefactor_THz": 0.78, "log10_of_the_rate_per_second": {"r²SCAN": -9.6, "HSE06": -8.7, "DD-PBE0": -8.7, "HISS": -8.6, "HSE06, relaxed": -8.7}, "range_in_decades": 1.0, "H's_rate_over_D's": 1.4}, "250 °C": {"prefactor_THz": 0.82, "log10_of_the_rate_per_second": {"r²SCAN": -3.4, "HSE06": -2.8, "DD-PBE0": -2.8, "HISS": -2.7, "HSE06, relaxed": -2.7}, "range_in_decades": 0.7, "H's_rate_over_D's": 1.4}, "400 °C": {"prefactor_THz": 0.85, "log10_of_the_rate_per_second": {"r²SCAN": 0.0, "HSE06": 0.5, "DD-PBE0": 0.5, "HISS": 0.6, "HSE06, relaxed": 0.5}, "range_in_decades": 0.6, "H's_rate_over_D's": 1.3}}}, {"hop": "H moves among the metals", "saddles_on_the_way": 3, "H_moves_Å": [3.1], "film's_change": {"furthest_move": "O by 1.38 Å", "move_over_0.5_Å": "11 O and 1 In", "bonds_broken": "6 In–O and 1 Ga–O", "bonds_made": "6 In–O and 3 Ga–O"}, "saddle": {"its_unstable_mode_moves_most": "H", "hydrogen": [{"nearest_O_Å": 2.251, "its_metals": "Ga at 1.56 Å (3 O), Ga at 2.15 Å (4 O), In at 2.34 Å (4 O)", "Bader_charge_e": -0.4}], "atoms_within_3.5_Å_of_the_moving_H_xyz": "H 0.00 0.00 0.00; Ga -0.77 -1.36 0.04; Ga 0.20 1.98 -0.81; O 0.10 0.66 -2.15; O -1.06 -0.74 1.92; In 1.03 -0.36 2.07; O -1.28 1.97 0.35; O 1.70 1.63 0.28; O 0.53 -2.10 -1.02; Ga -1.51 1.33 2.14; O 0.40 1.51 2.64; O 2.70 -1.07 1.18; Ga 3.22 0.52 -0.05; O -2.31 -2.32 0.18; In 1.54 -0.73 -2.89; O 3.02 -0.86 -1.35", "imaginary_wavenumber_cm⁻¹": 242}, "end": {"hydrogen_is": "H on metal", "hydrogen": [{"nearest_O_Å": 2.235, "its_metals": "Ga at 1.77 Å (4 O), In at 1.80 Å (5 O)", "Bader_charge_e": -0.44}]}, "end_over_the_start_eV": {"r²SCAN": 2.15, "HSE06": 2.19, "DD-PBE0": 2.2, "HISS": 2.46, "HSE06, relaxed": 2.18}, "barrier_eV": {"r²SCAN": 2.38, "HSE06": 2.37, "DD-PBE0": 2.38, "HISS": 2.5, "HSE06, relaxed": 2.37}, "barrier's_range_across_methods": {"eV": 0.13, "percent_of_their_mean": 5}, "zero-point_change_eV": -0.01, "rates": {"100 °C": {"prefactor_THz": 57.0, "log10_of_the_rate_per_second": {"r²SCAN": -18.4, "HSE06": -18.3, "DD-PBE0": -18.4, "HISS": -20.1, "HSE06, relaxed": -18.3}, "range_in_decades": 1.8, "H's_rate_over_D's": 1.2}, "250 °C": {"prefactor_THz": 58.0, "log10_of_the_rate_per_second": {"r²SCAN": -9.1, "HSE06": -9.1, "DD-PBE0": -9.2, "HISS": -10.4, "HSE06, relaxed": -9.1}, "range_in_decades": 1.3, "H's_rate_over_D's": 1.2}, "400 °C": {"prefactor_THz": 59.0, "log10_of_the_rate_per_second": {"r²SCAN": -4.0, "HSE06": -4.0, "DD-PBE0": -4.1, "HISS": -5.0, "HSE06, relaxed": -4.0}, "range_in_decades": 1.0, "H's_rate_over_D's": 1.2}}, "notes": ["In HISS there is little or no barrier back, so the end wouldn't last."]}]}], "note_on_the_runs": "A run of rough relaxations has up to four, with the time of all and the steps of the longest.", "run_times": ["rough r²SCAN relaxations of a search, in our DFT code, 18 runs (180 atoms): 322 to 715 s each on 8 vCPUs (AMD EPYC, Intel Xeon).", "rough r²SCAN bands, with their saddles and descents, in our DFT code, 38 runs (180 atoms): 164 to 1,759 s each on 8 vCPUs (AMD EPYC).", "r²SCAN saddle search and single point, in our DFT code, 5 runs (180 atoms): 249 to 714 s each on 8 vCPUs (AMD EPYC, Intel Xeon).", "single points in HSE06, DD-PBE0, HISS, with the search for lower states, in our DFT code, 6 runs (180 atoms): 38 to 130 s each on one H200.", "HSE06 saddle search and single point, in our DFT code, 3 runs (180 atoms): 26 to 31 s each on one H200.", "r²SCAN relaxation and single point, in our DFT code, 4 runs (180 atoms): 176 to 420 s each on 8 vCPUs (AMD EPYC, Intel Xeon).", "HSE06 relaxation and single point, in our DFT code, 3 runs (180 atoms): 21 to 25 s each on one H200.", "the whole cell's rough r²SCAN force constants, by finite differences, in our DFT code, 4 runs (180 atoms): 174 to 202 s each on one H200.", "single points in HSE06, DD-PBE0, HISS, with the search for lower states, in our DFT code, 2 runs (180 atoms): 66 to 67 s each on one H100.", "HSE06 saddle search and single point, in our DFT code (180 atoms): 31 s on one H100.", "HSE06 relaxation and single point, in our DFT code (180 atoms): 24 s on one H100.", "the whole cell's rough r²SCAN force constants, by finite differences, in our DFT code (180 atoms): 211 s on one H100."]}